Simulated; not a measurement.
{"formula": "BaCrCuAs2", "space_group": "I-4m2", "property": "band gap", "method": {"name": "HSE06, without phonons or spin–orbit coupling", "program": "dft", "known_error": "In our tests HSE06 and r²SCAN disagreed on which magnets are half-metals, as on Co₂MnSi and Co₂FeSi, and we have no test of one spin's gap against measurement."}, "notes": ["The run keeps the crystal's symmetry, so it could miss a gap that needs orbitals or charges to order.", "HSE06 exaggerates a metal's splitting of the spins, and can make a half-metal of one that really has no such gap, or no moments.", "The remaining notes are on the crystal's structure and ground state.", "r²SCAN can give a metal moments that are too large, or that the real one lacks, and can choose the wrong order."], "structure": {"cell": {"a": 4.132, "c": 12.934}, "sites": [["Ba", "2a", 0, 0, 0], ["Cr", "2c", 0, 0.5, 0.25], ["Cu", "2d", 0, 0.5, 0.75], ["As", "4e", 0, 0, 0.355]], "relaxed_in": "r²SCAN", "starting_structure": "a guess, made by putting other elements into another crystal's structure, and relaxing or resizing it with learned potentials"}, "values": {"band_gap_eV": 0.0, "gap_of_one_spin_eV": 1.31}, "ground_state": {"method": "r²SCAN", "program": "dft", "energy_above_hull_meV_per_atom": 0, "band_gap_eV": 0.0, "magnetic_order": "ferromagnetic"}, "notes_on_the_results": {"notes": ["It is a half-metal in HSE06: the minority spin has a gap of 1.31 eV, with the Fermi level about 0.5 eV above the gap's lower edge.", "In r²SCAN it is a half-metal too."]}, "run_times": {"this_property": ["HSE06 single point with band energies (5 atoms, 147 k-points, bands at 9 k-points, spin-polarised): 41 s on 16 vCPUs (AMD EPYC).", "HSE06 single point (5 atoms, 147 k-points, spin-polarised): 24 s on 16 vCPUs (AMD EPYC).", "Together these used 17 vCPU-minutes."]}}